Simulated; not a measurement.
{"material": "Pnma BiF₃(010) on F-43m GaN(100)", "family": "junctions of semiconductors and insulators", "design": {"substrate": "GaN F-43m", "film": "BiF3", "fit": 1}, "method": "One abrupt interface between two stoichiometric slabs in vacuum, at 0 K, with the film strained to the substrate. Indices are on the axes of each space group's standard setting. Each crystal was relaxed beforehand in r²SCAN+rVV10 in VASP. The learned potential PET-MAD ranked its faces and endings, and with D3 chose the arrangement, and but for magnetic metals and some other magnets set the film's thinning and inner displacements and each slab's far face, which DFT holds as they are. r²SCAN+rVV10 in our DFT code (PAW, 480 eV, dipole correction) relaxed up to 6 Å on each side of the interface, and the same atoms of each slab alone, for up to three pairs of endings. The values are those of the pair with the highest work of separation less the cost of its two cuts, which is the potential's less what the bare slabs gain in DFT. Band edges are those of the unstrained bulk crystals in HSE06, plus any spin–orbit shift, lined up by the atoms' potentials in each slab's middle, and followed to the interface along any field there. The spin–orbit shifts of BiF₃ are HSE06's own, on that build. They're how far the whole zone's edges move, against the mean potential, when the coupling is turned on. The spin–orbit shifts of GaN are from r²SCAN in VASP.", "check_against_measurements": {"summary": "The valence offsets were compared with published measurements on 103 pairs, whatever face was measured, and the conduction offsets on 40, many of them derived from measured gaps. They were 0.91 and 0.93 eV off (root mean square). Half of the valence offsets were within 0.38 eV, but 19 missed by over 1 eV, and the worst by 3.9 eV. Sorted afterwards, those with a face that is said to be made neutral by a partly filled plane, or with a warning of a field, did no better than predicting no change, and those with a gap of over 6 eV were about 1.2 eV off. The work and the dipole are unchecked. About a fifth of the library was added after this comparison: most of its magnets, ordered alloys and semimetals, every crystal of over 24 atoms, and those with Pr, Nd or a noble gas.", "properties": {"valence offset": {"bar": "missed, with a mean error in a change of 0.92 eV, against a bar of 0.35 and 1.76 for predicting no change", "least_change_taken_as_resolved": "0.95 eV"}, "conduction offset": {"bar": "missed, with a mean error in a change of 0.70 eV, against a bar of 0.35 and 1.42 for predicting no change", "least_change_taken_as_resolved": "0.95 eV"}}}, "known_limit": "Our DFT code often warns that a k-mesh, which is shifted off Γ, lacks the crystal's symmetry. For 107 bulk crystals with that warning, the HSE06 gaps were within 0.1 eV of VASP's. Its effect on the slabs is untested.", "warnings": ["Nothing tests how far the two crystals would react in time, or whether this interface could be grown. Other faces, endings or oxygen contents can give very different values."], "caution": "Some of these results are doubtful; see the notes after them.", "substrate": {"formula": "GaN", "space_group": "F-43m", "lattice_lengths_A": [4.497, 4.497, 4.497], "face": "(100)", "cells_in_the_ending": 2, "outer_planes_before_relaxing": "N, Ga₂ at 1.1 Å, N₂ at 2.2 Å", "on_the_relaxed_bare_face": "each element's outermost atom lies at a depth of 0.0 Å for N and 1.2 Å for Ga", "hse06_gap_eV": 3.0, "r2scan_rvv10_gap_without_spin_orbit_coupling_eV": 2.14, "spin_orbit_coupling_included": true, "bare_ionisation_energy_eV": null, "bare_electron_affinity_eV": null}, "film": {"formula": "BiF3", "space_group": "Pnma", "lattice_lengths_A": [6.781, 7.146, 4.369], "face": "(010)", "cells_in_the_ending": 1, "outer_planes_before_relaxing": "F₂, Bi₂F₂ at 1.3 Å, F₂ at 2.6 Å", "on_the_relaxed_bare_face": "each element's outermost atom lies at a depth of 0.0 Å for F and 1.3 Å for Bi", "note": "The lattice lengths are the unstrained crystal's, and the bare levels the strained film's.", "hse06_gap_eV": 5.42, "r2scan_rvv10_gap_without_spin_orbit_coupling_eV": 5.67, "spin_orbit_coupling_included": true, "bare_ionisation_energy_eV": 9.49, "bare_electron_affinity_eV": 4.07}, "fit": "2 cells of BiF₃(010) on 6 of GaN(100), with [001] along [001], in 60.7 Å² and 204 atoms; the film is strained by +2.9% and −0.5% in the plane and −0.6% along its normal", "values": {"valence_offset_eV": -1.7, "conduction_offset_eV": 0.71, "work_of_separation_J_per_m2": null, "shortest_distance_across_A": 1.89, "interface_dipole_eV": null, "alignment": "straddling (type I), with the lower conduction edge in GaN and the higher valence edge in GaN"}, "standard_errors": {}, "definitions": {"valence_offset_eV": "The film's valence edge less the substrate's.", "conduction_offset_eV": "The film's conduction edge less the substrate's.", "work_of_separation_J_per_m2": "The energy to part the interface into two relaxed slabs, with the film still strained.", "shortest_distance_across_A": "The shortest distance between an atom of the substrate and one of the film.", "interface_dipole_eV": "How far joining raises the film's levels against the substrate's, from where a common vacuum level puts them."}, "search": ["GaN(100) is made neutral by a partly filled outer plane, and ends, before relaxing and in 2 cells of its face, in N, Ga₂ at 1.1 Å, N₂ at 2.2 Å", "BiF₃ ends, before relaxing and in one cell of its face, in F₂, Bi₂F₂ at 1.3 Å, F₂ at 2.6 Å"], "other_endings": [], "bonding": "shortest distance across 1.89 Å (F–Ga, the film's atom first); contacts within 1.17 times their covalent radii and 0.7 Å of both atoms' shortest: F–Ga 9.9 per nm² at 1.89–1.97 Å, Bi–N 4.9 per nm² at 2.14–2.28 Å", "structure": {"cell_A": [[3.18, 3.18, 0.0], [-9.539, 9.539, 0.0], [0.0, 0.0, 56.0]], "symbols": "N Ga Ga N N Ga Ga N N Ga Ga N N Ga Ga N N Ga Ga N N Ga Ga N N Ga Ga N N Ga Ga N N Ga Ga N N Ga Ga N N Ga Ga N N Ga Ga N N Ga Ga N N Ga Ga N N Ga Ga N N Ga Ga N N Ga Ga N N Ga Ga N N Ga Ga N N Ga Ga N N Ga Ga N N Ga Ga N N Ga Ga N N Ga Ga N N Ga Ga N N Ga Ga N N Ga Ga N F F Bi Bi F F F F F F Bi Bi F F F F F F Bi Bi F F F F F F Bi Bi F F F F F F Bi Bi F F F F F F Bi Bi F F F F F F Bi Bi F F F F F F Bi Bi F F F F F F Bi Bi F F F F F F Bi Bi F F F F F F Bi Bi F F F F F F Bi Bi F F F F", "substrate_atoms": 108, "positions_from_the_learned_potential_A": [[-0.06, 1.59, 7.22], [-3.17, 3.44, 8.43], [0.01, 2.92, 8.44], [1.59, 3.18, 9.54], [-1.59, 3.18, 9.54], [-7.93, 11.13, 10.68], [1.57, 4.77, 10.67], [-0.0, 1.59, 11.78], [0.0, 4.77, 11.79], [3.18, 3.18, 12.91], [-0.0, 3.18, 12.91], [1.59, 3.18, 14.04], [-1.59, 3.18, 14.04], [-1.59, 4.77, 15.16], [-1.59, 1.59, 15.16], [-0.0, 1.59, 16.29], [-0.0, 4.77, 16.29], [-3.18, 3.18, 17.41], [0.0, 3.18, 17.41], [1.59, 3.18, 18.53], [-1.59, 3.18, 18.53], [1.59, 1.59, 19.66], [1.59, 4.77, 19.66], [0.0, 1.59, 20.78], [0.0, 4.77, 20.78], [-3.18, 3.18, 21.89], [0.0, 3.18, 21.88], [1.6, 3.18, 22.99], [-1.58, 3.18, 23.0], [-1.56, 4.78, 24.11], [1.59, 4.77, 24.1], [0.0, 1.61, 25.2], [0.03, 4.78, 25.25], [-9.41, 9.57, 26.3], [-0.1, 3.18, 26.34], [-1.52, 3.12, 27.56], [-3.24, 4.77, 7.22], [-6.35, 6.62, 8.43], [-3.17, 6.1, 8.44], [-1.59, 6.36, 9.54], [-4.77, 6.36, 9.54], [-1.57, 4.77, 10.68], [-1.61, 7.95, 10.67], [-3.18, 4.77, 11.78], [-3.18, 7.95, 11.79], [-0.0, 6.36, 12.91], [-3.18, 6.36, 12.91], [-1.59, 6.36, 14.04], [-4.77, 6.36, 14.04], [-4.77, 7.95, 15.16], [-4.77, 4.77, 15.16], [-3.18, 4.77, 16.29], [-3.18, 7.95, 16.29], [-6.36, 6.36, 17.41], [-3.18, 6.36, 17.41], [-1.59, 6.36, 18.53], [-4.77, 6.36, 18.53], [-1.59, 4.77, 19.66], [-1.59, 7.95, 19.66], [-3.18, 4.77, 20.78], [-3.18, 7.95, 20.78], [-3.18, 9.54, 21.91], [-3.19, 6.36, 21.91], [-1.59, 6.36, 23.01], [-4.78, 6.37, 23.05], [-4.8, 7.96, 24.18], [-1.59, 7.93, 24.15], [-3.14, 4.72, 25.22], [-3.19, 7.95, 25.27], [-3.01, 3.19, 26.4], [-3.26, 6.32, 26.3], [-4.67, 6.01, 27.41], [-6.42, 7.95, 7.22], [0.01, 0.26, 8.43], [-6.35, 9.28, 8.44], [-4.77, 9.54, 9.54], [-7.95, 9.54, 9.54], [-4.75, 7.95, 10.68], [-4.79, 11.13, 10.67], [-6.36, 7.95, 11.78], [-6.36, 11.13, 11.79], [-3.18, 9.54, 12.91], [-6.36, 9.54, 12.91], [-4.77, 9.54, 14.04], [-7.95, 9.54, 14.04], [-7.95, 11.13, 15.16], [-4.77, 11.13, 15.16], [-6.36, 7.95, 16.29], [-6.36, 11.13, 16.29], [3.18, 3.18, 17.41], [-6.36, 9.54, 17.41], [-4.77, 9.54, 18.53], [-7.95, 9.54, 18.53], [-4.77, 7.95, 19.66], [-4.77, 11.13, 19.66], [-6.36, 7.95, 20.78], [-6.36, 11.13, 20.78], [-9.52, 9.54, 21.89], [-6.36, 9.53, 21.9], [-4.78, 9.53, 23.03], [-7.94, 9.52, 23.04], [1.6, 1.61, 24.11], [-4.77, 11.1, 24.16], [-6.41, 7.96, 25.35], [-6.37, 11.13, 25.27], [-6.23, 6.36, 26.45], [-6.6, 9.57, 26.44], [-8.08, 9.79, 27.62], [-0.47, 5.23, 48.78], [-5.22, 5.25, 48.78], [-1.71, 1.87, 47.5], [-1.86, 6.49, 47.5], [-2.99, 4.2, 47.45], [-4.18, 7.77, 47.45], [-5.17, 5.25, 46.15], [-0.47, 5.18, 46.15], [-1.25, 2.71, 45.22], [-2.7, 6.03, 45.21], [-4.78, 5.98, 43.9], [-1.21, 4.79, 43.91], [-3.54, 3.84, 43.91], [0.95, 3.55, 43.9], [-2.73, 6.02, 42.58], [-1.25, 2.75, 42.59], [-0.48, 5.16, 41.65], [-5.14, 5.27, 41.65], [-1.63, 2.06, 40.34], [-2.04, 6.41, 40.34], [-2.86, 4.16, 40.33], [-4.15, 7.65, 40.34], [-5.14, 5.27, 39.04], [-0.48, 5.15, 39.04], [-1.26, 2.74, 38.1], [-2.72, 6.04, 38.1], [-4.76, 5.95, 36.79], [-1.16, 4.77, 36.79], [-3.53, 3.85, 36.81], [0.95, 3.53, 36.8], [-2.73, 6.02, 35.48], [-1.25, 2.75, 35.48], [-0.48, 5.16, 34.55], [-5.14, 5.27, 34.54], [-1.82, 2.03, 33.15], [-2.15, 6.34, 33.09], [-3.01, 4.08, 33.09], [-4.21, 7.6, 33.31], [-2.06, 8.38, 32.04], [-0.58, 4.97, 31.98], [-1.58, 2.58, 30.68], [-2.74, 6.06, 30.87], [-4.81, 5.89, 29.54], [-1.3, 4.3, 29.4], [-3.52, 3.98, 29.35], [0.65, 3.19, 29.46], [-1.57, 6.19, 27.24], [1.62, 3.25, 27.17], [-5.24, 10.0, 48.78], [-0.45, 0.48, 48.78], [-6.48, 6.64, 47.5], [-6.63, 11.26, 47.5], [-7.76, 8.96, 47.45], [0.59, 3.0, 47.45], [-0.4, 0.48, 46.15], [-5.24, 9.95, 46.15], [-6.02, 7.48, 45.22], [-7.47, 10.8, 45.21], [-0.01, 1.21, 43.9], [-5.98, 9.56, 43.91], [-8.3, 8.61, 43.91], [-3.82, 8.32, 43.9], [-7.5, 10.79, 42.58], [-6.02, 7.52, 42.59], [-5.25, 9.93, 41.65], [-0.37, 0.5, 41.65], [-6.4, 6.83, 40.34], [-6.81, 11.18, 40.34], [-7.63, 8.93, 40.33], [0.62, 2.88, 40.34], [-0.37, 0.5, 39.04], [-5.25, 9.92, 39.04], [-6.03, 7.51, 38.1], [-7.49, 10.81, 38.1], [0.01, 1.18, 36.79], [-5.93, 9.54, 36.79], [-8.3, 8.62, 36.81], [-3.82, 8.3, 36.8], [-7.5, 10.79, 35.48], [-6.02, 7.52, 35.48], [-5.25, 9.93, 34.55], [-0.37, 0.5, 34.54], [-6.37, 6.77, 33.33], [-6.71, 11.37, 33.27], [-7.72, 8.91, 33.25], [0.71, 3.0, 33.18], [-0.26, 0.57, 31.9], [-5.32, 9.84, 31.93], [-5.94, 7.55, 31.11], [-7.4, 11.06, 30.49], [0.29, 0.88, 29.47], [-5.88, 9.32, 29.85], [-8.07, 8.69, 30.26], [-3.87, 8.15, 29.54], [-4.87, 9.46, 27.24], [-6.42, 7.52, 28.65]], "relaxed_positions_A": [[-0.06, 1.59, 7.22], [-3.17, 3.44, 8.43], [0.01, 2.92, 8.44], [1.59, 3.18, 9.54], [-1.59, 3.18, 9.54], [-7.93, 11.13, 10.68], [1.57, 4.77, 10.67], [-0.0, 1.59, 11.78], [0.0, 4.77, 11.79], [3.18, 3.18, 12.91], [0.0, 3.18, 12.91], [1.59, 3.18, 14.04], [-1.59, 3.18, 14.04], [-1.59, 4.77, 15.16], [-1.59, 1.59, 15.16], [0.0, 1.59, 16.29], [0.0, 4.77, 16.29], [-3.18, 3.18, 17.41], [0.0, 3.18, 17.41], [1.59, 3.18, 18.53], [-1.59, 3.18, 18.53], [1.59, 1.59, 19.66], [1.59, 4.77, 19.66], [0.0, 1.59, 20.78], [0.0, 4.77, 20.78], [-3.18, 3.18, 21.9], [0.0, 3.18, 21.89], [1.6, 3.18, 22.99], [-1.58, 3.18, 23.0], [-1.57, 4.78, 24.12], [1.59, 4.77, 24.11], [-0.0, 1.62, 25.2], [0.02, 4.79, 25.25], [-9.42, 9.57, 26.3], [-0.11, 3.18, 26.34], [-1.52, 3.13, 27.56], [-3.24, 4.77, 7.22], [-6.35, 6.62, 8.43], [-3.17, 6.1, 8.44], [-1.59, 6.36, 9.54], [-4.77, 6.36, 9.54], [-1.57, 4.77, 10.68], [-1.61, 7.95, 10.67], [-3.18, 4.77, 11.78], [-3.18, 7.95, 11.79], [0.0, 6.36, 12.91], [-3.18, 6.36, 12.91], [-1.59, 6.36, 14.04], [-4.77, 6.36, 14.04], [-4.77, 7.95, 15.16], [-4.77, 4.77, 15.16], [-3.18, 4.77, 16.29], [-3.18, 7.95, 16.29], [-6.36, 6.36, 17.41], [-3.18, 6.36, 17.41], [-1.59, 6.36, 18.53], [-4.77, 6.36, 18.53], [-1.59, 4.77, 19.66], [-1.59, 7.95, 19.66], [-3.18, 4.77, 20.78], [-3.18, 7.95, 20.78], [-3.18, 9.54, 21.91], [-3.2, 6.36, 21.91], [-1.59, 6.36, 23.01], [-4.78, 6.37, 23.05], [-4.8, 7.96, 24.2], [-1.6, 7.93, 24.16], [-3.15, 4.72, 25.22], [-3.19, 7.95, 25.28], [-3.0, 3.19, 26.4], [-3.26, 6.32, 26.31], [-4.67, 6.01, 27.43], [-6.42, 7.95, 7.22], [0.01, 0.26, 8.43], [-6.35, 9.28, 8.44], [-4.77, 9.54, 9.54], [-7.95, 9.54, 9.54], [-4.75, 7.95, 10.68], [-4.79, 11.13, 10.67], [-6.36, 7.95, 11.78], [-6.36, 11.13, 11.79], [-3.18, 9.54, 12.91], [-6.36, 9.54, 12.91], [-4.77, 9.54, 14.04], [-7.95, 9.54, 14.04], [-7.95, 11.13, 15.16], [-4.77, 11.13, 15.16], [-6.36, 7.95, 16.29], [-6.36, 11.13, 16.29], [3.18, 3.18, 17.41], [-6.36, 9.54, 17.41], [-4.77, 9.54, 18.53], [-7.95, 9.54, 18.53], [-4.77, 7.95, 19.66], [-4.77, 11.13, 19.66], [-6.36, 7.95, 20.78], [-6.36, 11.13, 20.78], [-9.52, 9.54, 21.9], [-6.36, 9.53, 21.91], [-4.78, 9.53, 23.03], [-7.94, 9.52, 23.04], [1.6, 1.61, 24.11], [-4.77, 11.09, 24.17], [-6.4, 7.95, 25.35], [-6.37, 11.13, 25.27], [-6.23, 6.36, 26.48], [-6.61, 9.57, 26.44], [-8.09, 9.77, 27.61], [-0.46, 5.22, 48.77], [-5.21, 5.24, 48.77], [-1.71, 1.87, 47.49], [-1.85, 6.49, 47.49], [-2.98, 4.19, 47.44], [-4.17, 7.77, 47.44], [-5.16, 5.25, 46.14], [-0.46, 5.17, 46.14], [-1.24, 2.71, 45.21], [-2.69, 6.03, 45.21], [-4.78, 5.98, 43.9], [-1.2, 4.78, 43.9], [-3.53, 3.84, 43.9], [0.95, 3.55, 43.9], [-2.72, 6.02, 42.57], [-1.24, 2.74, 42.58], [-0.48, 5.15, 41.65], [-5.13, 5.26, 41.64], [-1.63, 2.06, 40.33], [-2.03, 6.41, 40.33], [-2.85, 4.16, 40.33], [-4.14, 7.64, 40.34], [-5.13, 5.27, 39.04], [-0.47, 5.14, 39.03], [-1.25, 2.74, 38.1], [-2.71, 6.04, 38.09], [-4.75, 5.95, 36.78], [-1.15, 4.77, 36.78], [-3.52, 3.85, 36.8], [0.96, 3.53, 36.79], [-2.72, 6.02, 35.47], [-1.24, 2.74, 35.47], [-0.48, 5.15, 34.54], [-5.13, 5.26, 34.53], [-1.82, 2.01, 33.15], [-2.13, 6.34, 33.1], [-3.01, 4.08, 33.08], [-4.2, 7.59, 33.32], [-2.08, 8.37, 32.04], [-0.58, 4.96, 32.0], [-1.6, 2.59, 30.69], [-2.74, 6.06, 30.88], [-4.8, 5.88, 29.56], [-1.3, 4.3, 29.42], [-3.52, 3.97, 29.36], [0.63, 3.2, 29.47], [-1.57, 6.2, 27.23], [1.62, 3.25, 27.17], [-5.23, 9.99, 48.77], [-0.44, 0.47, 48.77], [-6.47, 6.64, 47.49], [-6.62, 11.26, 47.49], [-7.75, 8.96, 47.44], [0.6, 3.0, 47.44], [-0.39, 0.48, 46.14], [-5.23, 9.94, 46.14], [-6.01, 7.48, 45.21], [-7.46, 10.8, 45.21], [-0.01, 1.21, 43.9], [-5.97, 9.55, 43.9], [-8.3, 8.61, 43.9], [-3.81, 8.32, 43.9], [-7.49, 10.79, 42.57], [-6.01, 7.51, 42.58], [-5.24, 9.92, 41.65], [-0.36, 0.5, 41.64], [-6.4, 6.83, 40.33], [-6.8, 11.18, 40.33], [-7.62, 8.93, 40.33], [0.63, 2.87, 40.34], [-0.36, 0.5, 39.04], [-5.24, 9.91, 39.03], [-6.02, 7.51, 38.1], [-7.48, 10.81, 38.09], [0.02, 1.18, 36.78], [-5.92, 9.54, 36.78], [-8.29, 8.62, 36.8], [-3.81, 8.3, 36.79], [-7.49, 10.79, 35.47], [-6.01, 7.51, 35.47], [-5.24, 9.92, 34.54], [-0.36, 0.5, 34.53], [-6.34, 6.76, 33.33], [-6.68, 11.37, 33.29], [-7.72, 8.91, 33.28], [0.73, 3.0, 33.18], [-0.23, 0.58, 31.91], [-5.3, 9.87, 31.93], [-5.87, 7.57, 31.13], [-7.33, 11.11, 30.4], [0.33, 0.87, 29.49], [-5.82, 9.32, 29.86], [-8.0, 8.73, 30.3], [-3.83, 8.15, 29.5], [-4.87, 9.46, 27.23], [-6.42, 7.53, 28.66]], "largest_force_eV_per_A": 0.138}, "notes_on_the_results": {"warnings": ["Alone, the slab of GaN has states deep in its gap, as a face that isn't fully reconstructed does. Its bare levels, the dipole and the work may therefore be far from a real surface's, and so may the line-up where the crystals hardly bond.", "The joined cell has rearranged, moving an atom of F in BiF₃ by 3.2 Å, and another search could end elsewhere.", "The crystals have begun to react or mix, and the values include that. These atoms have lost at least half of their shortest bonds to their own crystal, and are bonded to the other: 3 F of BiF₃ (from Bi to Ga).", "The comparison with measurements had no search of the whole zone, and took every spin–orbit shift from r²SCAN, so it doesn't test how the edges of BiF₃ are found here."], "why_null": "Values of bare_ionisation_energy_eV, bare_electron_affinity_eV, work_of_separation_J_per_m2 and interface_dipole_eV that aren't known to be sound are left out."}, "run_times": ["structure search with the learned potential PET-MAD and D3 (204 atoms): 789 s on 16 vCPUs (Intel Xeon).", "r²SCAN+rVV10 potentials and edges of a bulk crystal in our DFT code, 2 runs (2 to 16 atoms): 6 s each on 16 vCPUs (AMD EPYC).", "HSE06 band edges of a bulk crystal in our DFT code, 2 runs (2 to 16 atoms): 4 to 12 s each on 16 vCPUs (AMD EPYC, Intel Xeon).", "r²SCAN+rVV10 relaxation of a slab in our DFT code, 3 runs (96 to 204 atoms): 104 to 1,379 s each on 16 vCPUs (AMD EPYC).", "r²SCAN+rVV10 single point of a slab in our DFT code, 3 runs (96 to 204 atoms): 78 to 432 s each on 16 vCPUs (AMD EPYC).", "HSE06 band edges of GaN, at listed points and over the zone, in our DFT code (2 atoms): 10 s on 16 vCPUs (Intel Xeon).", "HSE06 band edges of BiF₃, at listed points and over the zone, in our DFT code (16 atoms): 13 s on 16 vCPUs (AMD EPYC).", "HSE06 band edges of BiF₃ over the zone, without and with spin–orbit coupling, each started from r²SCAN, in our DFT code (16 atoms): 72 s on 16 vCPUs (Intel Xeon)."]}